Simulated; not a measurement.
{"series": "Adsorption of the radicals CH3, NH2, OH and F on fluorinated MgO(111), with 13.1 bridging F per nm²", "what_changes": "the element", "about": "These values are gathered from the members' own records, and the series may have further members that aren't given here. A pair of members is compared in the methods that have both. The methods disagree on it if two put it in opposite orders, each by more than any stated margin, and it's otherwise too close to tell if one is within that margin. Signs are counted likewise. A percentage is null where the mean size is within the margin. Agreement between methods doesn't show that they're right.", "quantities": [{"quantity": "adsorption energy, in eV", "methods_and_checks": ["Plane-wave PAW DFT, with one adsorbate in a periodic slab's cell. A learned potential proposed the poses, r²SCAN+rVV10 relaxed the best, and the other functionals took its lowest structure, which they relaxed again on metals and left as it was elsewhere, so another form may be lower in them. Each value is for the lowest structure found in which the adsorbate stays whole, counted from the clean slab and the free adsorbate, and is negative for binding. A member that reacted in every start, or in effect in its lowest structure, is missing. Reactions weren't searched for and no barrier was calculated, so a member with no remark on a lower product may be only metastable too. Members can also differ in their cell, as each one's coverage shows, and unlike surfaces in their slab's thickness and in how fully they're ended."], "members": [{"member": "NH2", "note": "1.1 per nm²; no bond to the surface; its class is unchecked against measurements", "r²SCAN+rVV10": -0.13, "rev-vdW-DF2": -0.1, "RPBE-D3": -0.13, "HSE06-D3": -0.14, "ωB97M-V": -0.11}, {"member": "OH", "note": "1.1 per nm²; hydrogen-bonded; its class is unchecked against measurements", "r²SCAN+rVV10": -0.13, "rev-vdW-DF2": -0.1, "RPBE-D3": -0.13, "HSE06-D3": -0.12, "ωB97M-V": -0.1}, {"member": "F", "note": "1.1 per nm²; F bonded to the surface's Mg at 1.77 Å, with 3 Mg–O bonds of the slab opened; on a denser k-mesh than usual; this state may have a partly filled band, so its energy may depend more than usual on the coverage; its class is unchecked against measurements; its own record has a doubt", "r²SCAN+rVV10": -0.63, "rev-vdW-DF2": -1.38, "RPBE-D3": -1.35}], "agreement": {"margin": 0.05, "all methods": {"on_each_member's_sign": {"agree": 3, "disagree": 0}, "on_each_pair's_order": {"agree": 2, "disagree": 0, "too_close_to_tell": 1}}, "rev-vdW-DF2 against r²SCAN+rVV10": {"on_each_member's_sign": {"agree": 3, "disagree": 0}, "on_each_pair's_order": {"agree": 2, "disagree": 0, "too_close_to_tell": 1}, "mean_difference": -0.23, "mean_absolute_difference_as_percent_of_the_mean_size": 91.0, "mean_absolute_difference_in_changes_between_members_as_percent_of_their_mean_size": 156.0}, "RPBE-D3 against r²SCAN+rVV10": {"on_each_member's_sign": {"agree": 3, "disagree": 0}, "on_each_pair's_order": {"agree": 2, "disagree": 0, "too_close_to_tell": 1}, "mean_difference": -0.24, "mean_absolute_difference_as_percent_of_the_mean_size": 80.9, "mean_absolute_difference_in_changes_between_members_as_percent_of_their_mean_size": 144.0}, "HSE06-D3 against r²SCAN+rVV10": {"on_each_member's_sign": {"agree": 2, "disagree": 0}, "on_each_pair's_order": {"agree": 0, "disagree": 0, "too_close_to_tell": 1}, "mean_difference": 0.0, "mean_absolute_difference_as_percent_of_the_mean_size": 7.7, "mean_absolute_difference_in_changes_between_members_as_percent_of_their_mean_size": null}, "ωB97M-V against r²SCAN+rVV10": {"on_each_member's_sign": {"agree": 2, "disagree": 0}, "on_each_pair's_order": {"agree": 0, "disagree": 0, "too_close_to_tell": 1}, "mean_difference": 0.025, "mean_absolute_difference_as_percent_of_the_mean_size": 19.2, "mean_absolute_difference_in_changes_between_members_as_percent_of_their_mean_size": null}}}]}